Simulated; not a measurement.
{"formula": "Cs3Rh2O4", "space_group": "Cmcm", "property": "orbital make-up of the electronic states", "method": {"name": "r²SCAN, with Löwdin's projections of the states", "program": "our DFT code", "known_error": "In our tests on 61 crystals, our DFT code and VASP agreed within 0.05 eV on a centre and 1 point on a share nine times in ten, but another choice of orbitals often changes a share by 10 to 60% of itself, and typically moves a centre by 0.1 eV, or by 0.3 for an early metal's d and 0.7 for a metal's p."}, "notes": ["Our DFT code projects the states on free atoms' orbitals, made orthogonal by Löwdin's method, and our own script averages over energy, so counts and shares are approximate.", "A shell's centre is the mean energy of the middle 80% of its filled states, over all its element's atoms, and its marks are the means around their 10% and 90% points. Its count includes its share of the bonds, so a formally empty shell has one too.", "What a shell has below the lowest energy that is counted, as in the 2s bands of N, O and F, is left out, so its count can be short.", "Energies are from the valence-band top, and states are counted down to −12 eV, or −17 for Cs 5p. A shell may have gaps between its marks, so its centre is a mean and needn't be a level. Weight in a distant band can pull a mark far out, and the centre too.", "The shares of the highest filled and the lowest empty state are means over any states that are degenerate with them. Those within 0.3 eV can differ, since a flatter band nearby can outweigh that state.", "The rest of the states lies in shells that aren't named, such as most elements' outer s, or in no orbital, as between the atoms. Most metals' empty p shells aren't projected on, so their neighbours' counts and shares take in part of that weight.", "The empty d shell of Cs isn't projected on, so the other atoms' shares take in part of that weight.", "These states are calculated without spin–orbit coupling, which would split Cs 5p.", "The remaining notes are on the crystal's structure and ground state.", "r²SCAN can choose the wrong magnetic order, or give one to a crystal that really has none."], "caution": "The crystal's structure or ground state is in some doubt; see the notes after the results.", "values": {"filled_shells": {"Cs 5p": {"electrons_per_atom": 5.9, "centre_eV": -9.01, "lower_mark_eV": -9.8, "upper_mark_eV": -8.1}, "Rh 4d": {"electrons_per_atom": 7.5, "centre_eV": -2.42, "lower_mark_eV": -5.6, "upper_mark_eV": -0.3}, "O 2p": {"electrons_per_atom": 5.0, "centre_eV": -3.67, "lower_mark_eV": -5.8, "upper_mark_eV": -1.1}}, "shares_within_0.3_eV_of_the_valence_band_top_percent": {"Rh 4d": 63, "O 2p": 32, "the rest": 5}, "shares_within_0.3_eV_of_the_conduction_band_bottom_percent": {"Rh 4d": 63, "O 2p": 33, "the rest": 4}, "shares_of_the_highest_filled_state_percent": {"Rh 4d": 59, "O 2p": 31, "the rest": 10}, "shares_of_the_lowest_empty_state_percent": {"Rh 4d": 64, "O 2p": 27, "the rest": 9}, "other_spins_edge_below_the_valence_band_top_eV": 0.1, "other_spins_edge_above_the_conduction_band_bottom_eV": 2.12, "top_and_bottom_have_opposite_spins": false}, "structure": {"cell": {"a": 6.565, "b": 10.421, "c": 11.266}, "sites": [["Cs", "4c", 0, 0.1211, 0.25], ["Cs", "8f", 0, 0.196, 0.5806], ["Rh", "8f", 0, 0.4581, 0.1287], ["O", "8e", 0.3027, 0, 0], ["O", "8g", 0.1989, 0.3996, 0.25]], "relaxed_in": "r²SCAN", "starting_structure": "a guess, made by putting other elements into another crystal's structure, and relaxing or resizing it with learned potentials"}, "ground_state": {"method": "r²SCAN", "program": "our DFT code", "energy_above_hull_meV_per_atom": 5, "magnetic_order": "ferromagnetic", "kind_of_order_is_decided_in_this_method": false}, "notes_on_the_results": {"notes": ["The highest energy at which Cs 5p holds most of the states is −8.21 eV, and the next band begins 1.80 eV above that.", "The remaining notes are on the crystal's structure and ground state.", "The magnetic order is undecided, since the lowest states are too close to rank with confidence.", "Without a U, the gap in r²SCAN of a compound with moments on an open d shell can be several times too narrow.", "The ground state leaves out spin–orbit coupling, which is strong on Rh, and can change or remove the moments, and with them the order and any gap."]}, "run_times": {"this_property": ["Our DFT code, r²SCAN single point with density of states (18 atoms, 108 k-points, 500-point k-mesh for the density of states, spin-polarised): 62 s on 16 vCPUs (AMD EPYC)."]}}